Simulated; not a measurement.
{"capacitor": "A film of polar (Pca2₁) ZrO₂ (001), 8 cation planes thick, at the polar bulk's lattice, between RhAl(110) electrodes, polarised upwards, with one O moved from the film's outermost layer into the electrode at the bottom face", "model": "It's a periodic stack at 0 K, which starts as one domain with abrupt, coherent interfaces, though the search may move their outermost anions. One slab of the electrode joins the film's top to the next image's bottom, which shorts the capacitor. The cell's area is 80.0 Å², each plane has 6 of the film's cations, and the electrodes are strained onto it. Unless a change is named, the film starts stoichiometric, with each face ending in half of a plane of O, one for each outermost cation. Polarisation is counted from the cubic fluorite's, with every O kept between its two planes of cations.", "method": "Plane-wave PAW DFT in VASP 6.6.1 at 520 eV, with 2 irreducible k-points, Gaussian smearing of 0.15 eV and no spin. For each face the learned potential PET-MAD proposed structures, from a basin-hopping search of the registry and the outermost atoms' places, at one orientation of the electrode. Where it found several low ones, they were ranked by three DFT steps each, in a film of 6 cation planes whose middle was held as in the bulk. The whole stack's atoms and its third cell vector were then relaxed in r²SCAN+rVV10, with PET-MAD proposing the steps. Every other method is a single point on that structure. In that relaxed stack PET-MAD tried 18 anions to take and 24 places for the atom. Its lowest was relaxed in r²SCAN+rVV10, as a neutral cell. The defect repeats every 80 Å² (1.3×10¹⁴ cm⁻²), with its nearest image 5.3 Å away. A defect can trade electrons with the electrodes, and a charged one is then a sheet of charge, which can cost more than a dilute one would. No atom enters or leaves the cell. Where atoms took each other's sites, the defect is given where it ended. The emptied site is carried with the cation planes beside it. The bands' shifts are those of the electrostatic potential at the cations. A barrier is the distance from the Fermi level to the film's band edge, extrapolated to its outermost cations along the straight line of the electrostatic potential at its middle's atoms, whose slope is the field. In a polar (001) fluorite that line is fitted with a tail from each face, which falls to 31% a plane, so its field is the one that the middle would have without the faces' distortions. r²SCAN+rVV10's edges are those of a crystal that repeats the film's middle, on a Γ-centred mesh and without spin–orbit coupling. A layer's offset is null where it lacks a fifth or more of the bulk's anions. The outermost layer has the O on both sides of the outermost cations.", "known_errors": "Against measurements of which electrode takes more oxygen from Hf₀.₅Zr₀.₅O₂, three of four pairs are in the right order, which just misses our mark. TiN rightly comes before RuO₂, Mo and Pt, but W wrongly comes after Pt, by 0.3 eV (9%). Faces of nearly the same energy can have very different barriers, and the search can miss a lower one. Between HfO₂, Hf₀.₅Zr₀.₅O₂ and ZrO₂ on one electrode, beyond the usual shift between those films, 30% of the barriers differed by over 0.25 eV (14% of their mean), and the worst by 2.5 eV, which can reverse the change on switching. So such a difference may come from the face that was found, and not from the film or electrode.", "numerical_checks": "The relaxation took 8 DFT points, and left a largest force of 0.018 eV/Å. A single point with spin ended with no moment over 0.05 µB.", "doubts": ["Some of these results are doubtful; see the notes after them."], "the_film's_bulk": {"lattice": "stress-free", "atoms_in_its_cell": 12, "that_cell's_r²SCAN+rVV10_edges_A": [5.269, 5.059, 5.081], "angles_deg": [90.0, 90.0, 90.0], "gaps_eV": {"r²SCAN+rVV10": 4.39, "PBEsol": 3.83, "LDA": 3.79, "RPBE": 3.93, "TASK": 5.1, "HSE06": 5.53}, "the_polar_phase's_r²SCAN+rVV10_polarisation_across_the_film_uC_per_cm2": 54.3, "its_PBEsol_optical_permittivity": 5.43}, "the_electrodes": {"crystal": "CsCl-type RhAl", "face": "RhAl(110)", "r²SCAN+rVV10_bulk_a_b_c_A": [2.975, 2.975, 2.975], "principal_strains_to_fit_the_film_percent": [4.1, 2.3], "atomic_planes": 5, "atoms_in_its_first_plane": {"Al": 6, "Rh": 6}}, "energy_to_make_it_eV": {"r²SCAN+rVV10": 1.39, "PBEsol": 1.34, "LDA": 1.11, "RPBE": 1.85, "the_methods_agree_in_sign": "yes", "PBEsol_on_a_finer_k-mesh": 1.37}, "without_the_defect": {"outcome": "It stays polar, with 111% of the bulk's polarisation across its middle.", "r²SCAN+rVV10_barriers_at_the_bottom_and_top_eV": {"for_electrons": [1.53, 2.06], "for_holes": [2.88, 2.35]}, "r²SCAN+rVV10_upward_field_MV_per_cm": 3.0}, "r²SCAN+rVV10_surroundings": {"the_emptied_site": {"height_above_the_bottom_cation_plane_A": -1.09, "its_nearest_atoms_before_A": "Al 1.76; Zr 2.09; Zr 2.09; O 2.42; O 2.64; O 2.95", "and_after_A": "Al 1.75; O 2.12; Zr 2.19; Zr 2.24; O 2.49; Rh 2.83; O 2.90"}, "the_moved_or_added_atom": {"height_above_the_bottom_cation_plane_A": -3.12, "its_nearest_atoms_A": "Al 1.81; Al 1.89; Al 1.95; Rh 2.15; Rh 2.19; O 2.53; O 2.56; O 2.70", "Bader_charge_e": -1.56, "depth_past_the_electrode's_first_plane_of_metal_A": 0.35}, "electrons_that_the_electrode's_own_atoms_gain_at_the_bottom_and_top_by_Bader": [-0.45, 0.09], "cation_planes_from_the_bottom": {"height_A": [0.0, 2.5, 5.04, 7.58, 10.11, 12.63, 15.14, 17.59], "cations'_offset_above_their_layer's_anions_A": [null, 0.32, 0.33, 0.33, 0.33, 0.34, 0.35, null], "that_offset_in_the_bulk_A": [0.29, 0.29, 0.29, 0.29, 0.29, 0.29, 0.29, 0.29], "states_at_the_Fermi_level_per_eV_and_cation": [0.041, 0.002, 0.00016, 1.5e-05, 2.9e-05, 0.00038, 0.0046, 0.081], "cations'_mean_Bader_charge_e": [2.52, 2.67, 2.68, 2.68, 2.68, 2.68, 2.67, 2.42], "that_offset_without_the_defect_A": [null, 0.31, 0.32, 0.32, 0.32, 0.33, 0.34, null], "the_defect's_shift_of_the_bands_against_the_Fermi_level_eV": [-0.02, -0.15, -0.11, -0.08, -0.06, -0.04, -0.03, 0.0]}}, "r²SCAN+rVV10_structure": {"formula": "O96Zr48Al30Rh30", "cell_A": [[5.269, 0.0, 0.0], [0.0, 15.177, 0.0], [0.95, -4.709, 31.182]], "only_these_atoms_are_printed": "those within 4.5 Å of the defect", "the_emptied_site_x_y_z_A": [0.93, 8.55, -1.09], "atoms_x_y_z_A": "Rh 1.99 13.39 -6.95; Rh 3.74 0.79 -6.88; Al 4.63 13.42 -6.87; Al 1.09 0.78 -6.85; Rh 1.94 9.58 -4.94; Al 2.88 14.68 -4.92; Al 0.98 12.04 -4.92; Rh 0.19 7.13 -4.92; Al 4.67 2.16 -4.88; Rh 3.65 12.05 -4.88; Rh 2.00 2.10 -4.86; Al 4.55 9.59 -4.86; Rh 0.33 14.65 -4.82; O 3.03 14.63 -3.12; Al 4.76 5.86 -2.93; Al 0.99 8.42 -2.84; Rh 4.45 1.05 -2.84; Rh 1.74 12.89 -2.84; Rh 1.94 6.07 -2.82; Rh 3.58 8.35 -2.82; Al 4.42 13.30 -2.79; Al 2.82 3.41 -2.74; Rh 0.07 10.69 -2.73; Al 2.77 10.69 -2.69; Al 1.54 0.47 -2.55; O 2.57 1.76 -1.79; O 3.90 6.51 -1.49; O 1.46 14.42 -1.15; O 4.19 13.66 -1.06; Zr 2.61 7.53 -0.13; Zr 5.18 10.27 -0.10; Zr 5.07 5.00 -0.04; Zr 2.56 12.95 0.00; Zr 5.20 15.02 0.14; O 3.43 11.15 0.53; O 0.85 6.67 0.54; O 0.84 11.84 0.69; O 3.48 0.90 0.81; O 1.49 9.12 0.88; O 3.54 6.06 0.91; O 4.11 8.69 0.92; Zr 2.81 10.06 2.32; Zr 0.15 7.63 2.34"}, "notes_on_the_results": {"doubts": ["The moved or added atom left the layer that it was put in, so the energy is that of the place where it ended."]}, "run_times": ["r²SCAN+rVV10 relaxation of the film's bulk crystal in VASP (12 atoms): 608 s on 32 vCPUs (AMD EPYC).", "r²SCAN+rVV10, PBEsol, LDA, RPBE, TASK band edges of the film's bulk crystal in VASP (12 atoms): 92 s on 32 vCPUs (AMD EPYC).", "HSE06 band edges of the film's bulk crystal in VASP (12 atoms): 2,387 s on 32 vCPUs (AMD EPYC).", "r²SCAN+rVV10 Berry phases and PBEsol optical permittivity of the film's bulk crystal in VASP (12 atoms): 736 s on 32 vCPUs (AMD EPYC).", "r²SCAN+rVV10 relaxation of an electrode's bulk crystal in VASP (2 atoms): 98 s on 16 vCPUs (AMD EPYC).", "search for an interface's structure with the learned potential PET-MAD, 2 runs (132 atoms): 467 to 791 s each on 32 vCPUs (AMD EPYC, Intel Xeon).", "first relaxation of a capacitor with the learned potential PET-MAD, 8 runs (168 to 204 atoms): 17 to 25 s each on 8 vCPUs (AMD EPYC).", "r²SCAN+rVV10 relaxation of a capacitor in VASP, with steps from PET-MAD, 10 runs (168 to 204 atoms): 1,559 to 4,996 s each on 32 vCPUs (AMD EPYC, Intel Xeon).", "search for a defect's site with the learned potential PET-MAD (204 atoms): 358 s on 32 vCPUs (Intel Xeon).", "r²SCAN+rVV10 single point of a capacitor in VASP, with Bader charges by critic2, 2 runs (204 atoms): 1,270 to 1,681 s each on 32 vCPUs (AMD EPYC, Intel Xeon).", "PBEsol, LDA, RPBE single points of a capacitor in VASP, 2 runs (204 atoms): 1,610 to 1,630 s each on 32 vCPUs (AMD EPYC, Intel Xeon).", "PBEsol single point of a capacitor in VASP, 2 runs (204 atoms): 1,334 to 1,339 s each on 32 vCPUs (AMD EPYC).", "r²SCAN+rVV10 single point of a capacitor with spin in VASP, 2 runs (204 atoms): 2,840 to 3,826 s each on 32 vCPUs (AMD EPYC, Intel Xeon).", "TASK single point of a capacitor in VASP (204 atoms): 1,571 s on 32 vCPUs (AMD EPYC).", "r²SCAN+rVV10 band edges and Berry phase of a crystal that repeats the film's middle in VASP (12 atoms): 127 s on 32 vCPUs (AMD EPYC)."]}